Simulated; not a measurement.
{"title": "Diffusion of I through Ni₃Al, as an interstitial", "series": ["I in intermetallic compounds, between the sites", "Light impurities in Ni₃Al, between the sites"], "method": "Plane-wave PAW DFT in VASP 6.6.1, in a neutral periodic cell of the ideal crystal, of fixed size, with no spin–orbit coupling. The supercells have no spin, though PBEsol tested the guest's main structures for a moment. The learned potentials PET-MAD-S 1.6 and PET-OMat-S 1.0 proposed structures and shaped the optimiser's steps, and give none of the values. r²SCAN relaxed them with quicker settings: a coarse 2×2×2 k-mesh, a smearing of 0.2 eV, a cutoff of 400 eV, and softer PAW datasets, some with fewer semicore shells. Those also gave the guest's force constants, by central differences with the host held still. Its final energies are single points at 500 eV, with the recommended or harder datasets, on a 6×6×6 mesh in the coarse mesh's density (Harris's energy), extrapolated from a smearing of 0.1 eV to none. For those each structure was given any symmetry that it had within 0.1 Å, and stretched to those datasets' lattice, which was relaxed at 800 eV. r²SCAN+rVV10, PBEsol and RPBE gave single points at those structures on the coarse mesh, stretched to each one's own lattice (for r²SCAN+rVV10 only to first order, by the pressure), and take r²SCAN's correction for the mesh and its force constants. Each relaxed its own gases and elements.", "search": "Between them the potentials found 47 forms and tried 221 paths. r²SCAN's runs on those that could matter numbered 74 for single points, 10 for relaxations and 3 for searches for saddles. Each new saddle that converged was followed down to its ends. Twenty random cases were searched again, harder and from another seed but with the same potentials. They gave no path that was over 0.02 eV (1%) lower. The guest may push out a host atom that stays near, but the crystal has no other defect. In a real film, grain boundaries are often much faster than the lattice.", "definitions": "A migration barrier is the highest saddle of the lowest path found on which the guest can travel without end in those directions, over its lowest form. Directions are on the conventional cell's three axes. The diffusivity is a lone interstitial's, from harmonic transition-state theory for each hop found, summed over the crystal's network of them. It counts only the guest's own vibrations, and leaves out the host's, tunnelling, recrossing, expansion, melting and changes of phase. The theory fails where a barrier is under a few kT, and an error of 0.1 eV is 0.75 decades at 400 °C. The activation energy and D₀ are those of the tangent to ln D against 1/kT. The permeability is the interstitials' steady flux times a film's thickness, with 1 bar of each named gas on one side and no guest on the other. It assumes a dilute solution, surfaces in equilibrium with the gases, and that no compound of the guest forms, so under a reactive gas it's only a coefficient, to be scaled down to the guest's real activity. A relaxation volume is the defect's swelling of the crystal at a fixed shape: the rise in the cell's pressure times its volume, over the bulk modulus for an even scaling of the perfect crystal. A free crystal's can differ much where the crystal is anisotropic or its atoms shift under pressure, and a small one even in sign. The strain energy is roughly what the even swelling would release, and hasn't been taken off.", "known_errors": "We found no sound measurement for this sort of guest and host, so these values are unchecked. In tests, a still finer mesh moved barriers by up to 0.04 eV (3%) in eight cases, harder datasets at 600 eV by up to 0.01 eV (1%) in six, and a self-consistent density by as much in five. The fine mesh's own correction can be 0.2 eV (about 10%), so the path that the coarse one chose may not be quite the lowest. The cell's size wasn't tested. Relaxation volumes come from the coarse mesh, and were up to 12% off for five interstitials, and probably about 20% for copper's vacancy, though one doubtful test gave 50%. A hop that seemed to lie well under the highest had only one single point, which can miss its top.", "doubts": ["With spin, r²SCAN makes this crystal ferromagnetic. These runs leave that out.", "Some of these results are doubtful; see the notes after them."], "host": {"name": "Ni₃Al", "structure": "Cu₃Au type", "space_group": "Pm-3m (221)", "r²SCAN lattice constants, Å": [3.523, 3.523, 3.523], "r²SCAN bulk modulus, under a uniform stretch with no relaxation, GPa": 203, "supercell": "108 sites, about 11 Å or more from their images", "formation energy, eV per atom": {"r²SCAN": -0.42, "r²SCAN+rVV10": -0.41, "PBEsol": -0.45, "RPBE": -0.42}, "r²SCAN mean Bader charges, e": {"Ni": -0.68, "Al": 2.03}}, "traps": "In r²SCAN, the Al vacancy binds this guest by 6.50 eV. In r²SCAN, the Ni vacancy binds this guest by 5.13 eV. That vacancy isn't a plain one: with the guest a host atom takes another element's site. With vacancies in equilibrium, r²SCAN has at most about 10^-25 of the guests as interstitials at 400 °C. So a measured diffusivity would be that much lower, unless the guest moves faster with vacancies, which wasn't calculated. Such traps lower the effective diffusivity, but not the steady permeation by interstitials.", "values": {"migration barrier in all three dimensions, eV": {"static": {"r²SCAN": 1.34, "r²SCAN+rVV10": 1.35, "PBEsol": 1.1, "RPBE": 1.17}, "with zero-point energies": {"r²SCAN": 1.33, "r²SCAN+rVV10": 1.34, "PBEsol": 1.09, "RPBE": 1.16}}, "agreement": "r²SCAN, r²SCAN+rVV10, PBEsol and RPBE put the lowest static barrier from 1.10 to 1.35 eV, a spread of 19% of r²SCAN's value.", "diffusivity": {"log₁₀ D, with D in m²/s": {"100 °C": {"r²SCAN": -25.9, "r²SCAN+rVV10": -26.1, "PBEsol": -22.6, "RPBE": -23.8}, "400 °C": {"r²SCAN": -18.0, "r²SCAN+rVV10": -18.2, "PBEsol": -16.2, "RPBE": -16.8}, "800 °C": {"r²SCAN": -14.5, "r²SCAN+rVV10": -14.6, "PBEsol": -13.3, "RPBE": -13.7}}, "activation energy at 400 °C, eV": {"r²SCAN": 1.29, "r²SCAN+rVV10": 1.31, "PBEsol": 1.05, "RPBE": 1.13}, "log₁₀ D₀ at 400 °C, with D₀ in m²/s": {"r²SCAN": -8.3, "r²SCAN+rVV10": -8.4, "PBEsol": -8.4, "RPBE": -8.3}}, "log₁₀ of the permeability, in atoms m⁻¹ s⁻¹": {"under I₂": {"100 °C": {"r²SCAN": -88.9, "r²SCAN+rVV10": -87.2, "PBEsol": -76.0, "RPBE": -80.9}, "400 °C": {"r²SCAN": -41.6, "r²SCAN+rVV10": -40.7, "PBEsol": -34.4, "RPBE": -37.1}, "800 °C": {"r²SCAN": -19.7, "r²SCAN+rVV10": -19.1, "PBEsol": -15.2, "RPBE": -16.9}}, "under HI and H₂": {"100 °C": {"r²SCAN": -90.6, "r²SCAN+rVV10": -88.8, "PBEsol": -77.8, "RPBE": -82.1}, "400 °C": {"r²SCAN": -42.7, "r²SCAN+rVV10": -41.7, "PBEsol": -35.6, "RPBE": -38.0}, "800 °C": {"r²SCAN": -20.5, "r²SCAN+rVV10": -19.9, "PBEsol": -16.1, "RPBE": -17.6}}}}, "the lowest form, in r²SCAN": {"form": "The guest is on a site of Al, 0.32 Å from its centre. Site with no atom of its own within 0.7 Å: Ni (2.8 Å from the guest). An atom of Al (4.5 Å from the guest) stands on a site of Ni. An atom of Ni (2.3 Å from the guest) lies off the sites, or shares one. An atom of Ni (3.5 Å from the guest) lies off the sites, or shares one.", "guest's nearest atoms' distances, Å": {"Ni": [2.3, 2.39, 2.41, 2.42, 2.46, 2.52, 2.53, 2.62, 2.62, 2.71, 2.96, 2.98]}, "guest's Bader charge, e": 0.07, "guest's Bader volume, Å³": 16.6, "quanta of the guest's vibrations, meV": [18, 19, 27], "relaxation volume, Å³": 31.6, "strain energy of the fixed cell, eV": 0.53, "atoms around the guest (x y z from it, Å)": "Ni -0.80 -2.15 -0.04; Ni 1.80 1.57 -0.01; Ni -0.10 1.55 1.85; Ni -0.09 1.54 -1.86; Ni -1.91 1.56 0.00; Ni 1.73 -0.31 1.81; Ni 1.72 -0.30 -1.83; Ni -1.90 -0.38 -1.76; Ni -1.91 -0.40 1.75; Ni 1.69 -2.12 -0.02; Ni 0.05 -2.17 2.01; Ni 0.04 -2.14 -2.07; Al -0.07 3.30 0.00; Al 3.49 -0.31 -0.01"}, "the highest saddle for travel in all three dimensions, in r²SCAN": {"on a hop in which": "an atom of Ni moves 1.13 Å and an atom of Ni moves 1.01 Å", "form": "The guest is on a site of Ni, 0.24 Å from its centre. An atom of Ni (3.5 Å from the guest) lies off the sites, or shares one.", "guest's nearest atoms' distances, Å": {"Ni": [2.38, 2.4, 2.43, 2.43, 2.47, 2.56, 2.78, 2.78], "Al": [2.74, 2.74, 2.84, 2.84]}, "guest's Bader charge, e": -0.48, "guest's Bader volume, Å³": 19.3, "quanta of the guest's vibrations, meV": [20, 21, 24], "relaxation volume, Å³": 34.7, "strain energy of the fixed cell, eV": 0.65, "atoms around the guest (x y z from it, Å)": "Ni 0.00 -2.08 -1.16; Ni 0.00 1.60 1.80; Ni -1.86 1.55 -0.08; Ni 1.86 1.55 -0.08; Ni 0.00 1.65 -1.84; Ni 0.00 -1.95 1.65; Al -1.99 -0.23 1.86; Al 1.99 -0.23 1.86; Ni -1.95 -1.98 0.00; Ni 1.95 -1.98 0.00; Al -1.93 -0.26 -2.06; Al 1.93 -0.26 -2.06; Ni 0.00 3.33 -0.06; Ni 0.00 -0.22 3.44"}, "path": {"about": "These hops can be repeated without end, with any steps between forms that differ by under 0.35 Å, which are taken to have no barrier and aren't listed. Energies here are r²SCAN's with the quicker settings, which can be 0.1 eV or more off, over form A, which is the lowest. A form with no energy wasn't fully relaxed in DFT, and its shape may be a learned potential's. A is in none of these hops, so the barrier includes their forms' height over it, and reaching them from A may cost more.", "forms": {"A": {"energy, eV": 0.0, "form": "The guest is on a site of Al, 0.32 Å from its centre. Site with no atom of its own within 0.7 Å: Ni (2.8 Å from the guest). An atom of Al (4.5 Å from the guest) stands on a site of Ni. An atom of Ni (2.3 Å from the guest) lies off the sites, or shares one. An atom of Ni (3.5 Å from the guest) lies off the sites, or shares one.", "guest's nearest atoms' distances, Å": {"Ni": [2.3, 2.39, 2.41, 2.42, 2.46, 2.52, 2.53, 2.62, 2.62, 2.71, 2.96, 2.98]}}, "B": {"energy, eV": null, "form": "The guest is on a site of Ni, 0.01 Å from its centre. Site with no atom of its own within 0.7 Å: Ni (3.5 Å from the guest). An atom of Ni (3.7 Å from the guest) lies off the sites, or shares one. An atom of Ni (3.7 Å from the guest) lies off the sites, or shares one.", "guest's nearest atoms' distances, Å": {"Ni": [2.53, 2.53, 2.55, 2.55, 2.55, 2.55, 2.57, 2.57], "Al": [2.74, 2.74, 2.78, 2.78]}}, "C": {"energy, eV": null, "form": "The guest is on a site of Ni, 0.51 Å from its centre. Site with no atom of its own within 0.7 Å: Ni (2.9 Å from the guest). An atom of Ni (2.3 Å from the guest) lies off the sites, or shares one. An atom of Ni (3.6 Å from the guest) lies off the sites, or shares one.", "guest's nearest atoms' distances, Å": {"Ni": [2.29, 2.33, 2.35, 2.35, 2.39, 2.85], "Al": [2.77, 2.77, 2.82, 2.82]}}, "D": {"energy, eV": null, "form": "The guest lies 1.18 Å from the nearest site, which is one of Ni. Site with no atom of its own within 0.7 Å: Ni (1.2 Å from the guest). An atom of Ni (2.2 Å from the guest) lies off the sites, or shares one.", "guest's nearest atoms' distances, Å": {"Ni": [2.21, 2.26, 2.26, 2.27, 2.27, 2.45]}}}, "hops": [{"from": "B", "to": "C", "in which": "an atom of Ni moves 1.13 Å and an atom of Ni moves 1.01 Å", "top, eV": 1.33}, {"from": "C", "to": "D", "in which": "an atom of Ni moves 0.9 Å", "top, eV": 1.1}, {"from": "D", "to": "D", "in which": "the guest moves 0.81 Å, an atom of Ni moves 0.66 Å and an atom of Ni moves 0.66 Å", "top, eV": 1.11}, {"from": "D", "to": "C", "in which": "an atom of Ni moves 0.9 Å", "top, eV": 1.1}, {"from": "C", "to": "B", "in which": "an atom of Ni moves 1.13 Å and an atom of Ni moves 1.01 Å", "top, eV": 1.33}]}, "notes_on_the_results": {"doubts": ["In the lowest interstitial at least one of the host's atoms has left its own site, which may take a high barrier. The values assume that such an atom stays near, though it may go off altogether and leave the guest with a vacancy. By the quicker settings, the guest in the undisturbed crystal lies about 1.2 eV higher, and would have a higher solution energy, a stronger binding to vacancies and perhaps a lower barrier, by up to that much.", "The fixed cell holds 0.53 eV of strain with the lowest interstitial, and in a larger one its energy would probably be lower by half of that or more.", "The fixed cell holds 0.65 eV of strain with the highest saddle, and in a larger one its energy would probably be lower by half of that or more.", "At a limiting saddle it's mostly the host's atoms that move, so its prefactor assumes a quantum of 20 meV for them."]}, "run_times": ["a perfect crystal, relaxed in r²SCAN in VASP, 4 runs (1 to 4 atoms): 50 to 210 s each on 32 vCPUs (AMD EPYC, Intel Xeon).", "a perfect crystal, relaxed in PBEsol in VASP, 3 runs (1 to 4 atoms): 27 to 46 s each on 32 vCPUs (AMD EPYC, Intel Xeon).", "a perfect crystal, relaxed in RPBE in VASP, 3 runs (1 to 4 atoms): 27 to 111 s each on 32 vCPUs (AMD EPYC, Intel Xeon).", "a perfect crystal, relaxed in r²SCAN+rVV10 in VASP, 3 runs (1 to 4 atoms): 52 to 128 s each on 32 vCPUs (AMD EPYC, Intel Xeon).", "a reference gas, relaxed in r²SCAN in VASP, with its vibrations, 3 runs (2 atoms): 191 to 381 s each on 16 vCPUs (AMD EPYC, Intel Xeon).", "a reference gas, relaxed in PBEsol in VASP, with its vibrations, 3 runs (2 atoms): 65 to 195 s each on 16 vCPUs (AMD EPYC).", "a reference gas, relaxed in RPBE in VASP, with its vibrations, 3 runs (2 atoms): 65 to 102 s each on 16 vCPUs (AMD EPYC).", "a reference gas, relaxed in r²SCAN+rVV10 in VASP, with its vibrations, 3 runs (2 atoms): 435 to 550 s each on 16 vCPUs (AMD EPYC, Intel Xeon).", "single points in r²SCAN and r²SCAN+rVV10 in VASP, with Bader charges by critic2, and r²SCAN's levels on the fine mesh, 7 runs (108 to 109 atoms): 2,007 to 8,297 s each on 32 vCPUs (AMD EPYC, Intel Xeon).", "a PBEsol single point in VASP, on the coarse mesh, 7 runs (108 to 109 atoms): 507 to 1,444 s each on 16 vCPUs (AMD EPYC, Intel Xeon).", "a RPBE single point in VASP, on the coarse mesh, 7 runs (108 to 109 atoms): 884 to 1,265 s each on 16 vCPUs (AMD EPYC).", "a search for forms and paths with the learned potential PET-MAD-S 1.6, which only proposes structures (109 atoms): 1,564 s on 8 vCPUs (Intel Xeon).", "a search for forms and paths with the learned potential PET-OMat-S 1.0, which only proposes structures (109 atoms): 964 s on 8 vCPUs (Intel Xeon).", "the choice of the next runs, with any further paths from the learned potential PET-MAD-S 1.6, 11 runs: 3 to 10 s each on 4 vCPUs (AMD EPYC, Intel Xeon).", "a r²SCAN single point in VASP, to screen a proposed structure, 74 runs (109 atoms): 612 to 2,239 s each on 16 vCPUs (AMD EPYC, Intel Xeon).", "a r²SCAN relaxation in VASP, with the guest's force constants, 10 runs (109 atoms): 1,575 to 2,965 s each on 32 vCPUs (AMD EPYC, Intel Xeon).", "a r²SCAN search for a saddle in VASP, with the guest's force constants and a descent to its ends, 3 runs (109 atoms): 2,740 to 4,820 s each on 32 vCPUs (AMD EPYC, Intel Xeon).", "PBEsol single points in VASP, with and without spin, 2 runs (109 atoms): 1,694 to 2,388 s each on 16 vCPUs (AMD EPYC)."]}